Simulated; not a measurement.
{"formula": "Fr2K(CO3)2", "space_group": "C2/m", "property": "magnetic ground state among collinear orders", "method": {"name": "r²SCAN", "program": "dft", "known_error": "On oxides and halides that come out as metals without a U in our tests, it told rightly whether a magnet has a net moment or is an antiferromagnet in 25 of 44, and gave moments to 32 of 38 that have no magnetic order."}, "notes": ["The moments are spins alone, and a site's is that within a sphere whose radius is about 0.4 of its atom's shortest bond.", "A label such as O1 counts that element's sites, in the structure's order.", "The values with spin–orbit coupling rest on a further run, with no atom moved and the spins started along c. All the others leave it out.", "Nearly all the compounds of Fr from which the hull is built are copies of like elements' compounds, so a missing competing phase is likelier than usual.", "Without a U, r²SCAN can turn an insulating oxide or halide with moments into a metal.", "r²SCAN can give a metal moments that are too large, or that the real one lacks, and can choose the wrong order."], "caution": "Some of these results are doubtful; see the notes after them.", "values": {"magnetic_order": "ferromagnetic", "kind_of_order_is_decided_in_this_method": false, "net_moment_μB_per_formula_unit": 1.0, "magnetisation_T": 0.056, "site_moments_μB": {"O1": 0.11, "O2": 0.11}, "spin_polarisation_at_fermi_level_percent": -100, "whole_band_gap_of_the_insulating_spin_eV": 5.34, "with_spin_orbit": {"net_spin_moment_μB_per_formula_unit": 1.0}, "without_it_on_the_same_k_points": {"net_spin_moment_μB_per_formula_unit": 1.0}, "list_of_orders": [{"order": "parallel spins", "energy_meV_per_magnetic_atom": 0}, {"order": "no moments", "energy_meV_per_magnetic_atom": 29}]}, "structure": {"cell": {"a": 10.762, "b": 6.195, "c": 7.171, "beta": 120.01}, "sites": [["Fr", "4i", 0.2223, 0, 0.6696], ["K", "2a", 0, 0, 0], ["C", "4i", 0.412, 0, 0.2324], ["O", "4i", 0.2909, 0, 0.2261], ["O", "8j", 0.0283, 0.3209, 0.7671]], "relaxed_in": "r²SCAN", "starting_structure": "a guess, made by putting other elements into another crystal's structure, with its cell estimated from like compounds, by learned potentials and a fit to DFT's volumes"}, "ground_state": {"method": "r²SCAN", "program": "dft", "energy_above_hull_meV_per_atom": 11}, "notes_on_the_results": {"notes": ["By their coarse meshes of k-points, the list's energies can be several meV off.", "The polarisation is averaged over about 0.1 eV, and is negative since it favours the minority spin.", "The crystal's structure is within 0.1 Å of space group R-3m.", "The magnetic order is undecided, since a rougher run with opposed spins, which are slight within the atomic spheres, ended near or below parallel spins and wasn't followed up. The values are for the lowest of the other states.", "No state is clearly lower than this one, of those found from seven collinear starts. The list's distances and energies, per O, are from rougher runs with fewer k-points, on the structure relaxed from parallel spins. With the two compared states relaxed and with the full k-points, the best other state lies 29 meV per O higher. One rougher run, whose opposed spins are slight within the atomic spheres, ended 2.8 meV per O above parallel spins, and isn't counted among the other states. So parallel spins may lead by less or not at all.", "The ground state's Fermi level lies less than 0.1 eV above a gap of about 0.6 eV, with 1 electron between them for every 11 atoms, and about 0.1 eV below a gap of about 4.5 eV, with 1 hole between them for every 11 atoms. It is a half-metal, with its gap in the majority spin."]}}